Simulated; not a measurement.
{"film": "amorphous In–W oxide (In:W = 5:1)", "defect": "one H in an oxygen vacancy", "series": "Single H atoms in oxygen vacancies in amorphous In–W oxide (In:W = 5:1), from site to site", "method": "Plane-wave PAW DFT in our DFT code, at the one k-point (¼, ¼, ¼) and at the film's own fixed lattice. r²SCAN found the structures, with the middle of a smooth cutoff at 330 eV in the searches and then at 540 eV. HSE06, DD-PBE0 and HISS are single points at those structures, at 510 eV. DD-PBE0 has 1/ε∞ = 0.258 of exact exchange, by the film's calculated ε∞, and HISS is a double range-separated hybrid. An even number of electrons was relaxed without spin, and then tested for a lower magnetic state in r²SCAN, but in the hybrids' single points only at saddles with a narrow gap, and where W has about a fifth or more of r²SCAN's highest filled level. \"HSE06, relaxed\" is no single point, but has each structure converged again in HSE06. At each charge DFT relaxed starting structures about the site, and for a full shell that stayed there a learned potential proposed more. The lowest form at the site was taken, which needn't be the lowest in the cell. Where hops were searched, it then settled, step by step, into any lower minimum that it reaches with its electrons kept, either over less than 0.2 eV or, if that minimum is no hop away, by a way no higher than its lowest hop. Values are for the settled form unless they say otherwise. No search was made for single electrons on one or two W ions, which r²SCAN may not hold. Only forms with the H on metal were searched, and a hydroxyl beside trapped electrons may lie lower, as one did by 1.1 eV in r²SCAN in a cell of amorphous SnO₂. Further electrons count as the defect's if a metal within 4.2 Å of the H has a good share of them, so their trap may be a new bond beside it. Some starts at −1 moved metals, an O or the H by 1 to 3 Å to make room for one, and how fast such a form arises is unknown. The learned potential followed up only the first round of those starts, and only where that gave a new or lower form. A hop moves an O or H by over 1.5 Å to another site, or changes what an H is bonded to. It keeps any trapped electrons at every minimum and saddle on its way, and in r²SCAN has a barrier back of at least 0.15 eV. Its barrier is r²SCAN's highest saddle over the start, with no zero-point energy or correction for images. Where it has several, those within 0.1 eV of that one were tested too, and some lower ones, as where its prefactor is large. Its rate adds the waiting time over any of them that lengthens the wait by a quarter or more in some method. An untested one may still be the slowest. A rate is along that one way, and counts no time in any minimum but the start. A hop's end may fall further. A single hop may be undone, so these aren't the activation energies of diffusion. Climbing-image nudged elastic bands (NEBs) ran towards the likeliest neighbouring minima. A saddle was sought at each hump, and any that converged was relaxed down both sides, until saddles, or NEBs with no hump, joined the two ends, or a few rounds had run. The lowest hops found are given, with each sort of end in turn. Rates are from harmonic transition-state theory with quantum modes and no thermal expansion, times Skodje and Truhlar's tunnelling factor for a parabolic barrier. A prefactor is one saddle's rate divided by exp(−barrier/kT), so it includes the zero-point energy, which the barrier leaves out. Every method's rate has r²SCAN's prefactor, in which any other mode within 15 cm⁻¹ of zero counts as 15. The modes are the whole cell's, at the lower cutoff. Structures and charges are r²SCAN's. A metal counts as bonded to O and to H within 2.65 and 2.45 Å for In and 2.55 and 2.25 Å for W. A bond to O is broken or made if it passes that by 0.15 Å on both sides. Coordinates are in Å from the O, the vacant site, the H or the middle of two H.", "film's_making": "The film is modelled by 6 cubic and periodic cells of 165 atoms, with no surface and no hydrogen of their own. They're fully oxidised (In at +3, W at +6), so no cation dopes them, and they have no carriers. A learned potential cooled each from a melt, at 30 K/ps from 1,900 to 700 K, at no pressure. Its cations began mixed at random, and cells so small can't show whether they would separate. r²SCAN relaxed the cells to zero pressure, though a cube keeps a shear stress, mostly of 1 to 2 GPa, and aged them: it put a vacancy (neutral, and +2) or a proton at each O, or a hydride beside each metal atom, relaxed, undid that and relaxed again, and kept forms that were over 0.04 eV lower with no O–O or metal–metal bond. A wider search can still find lower ones. A sputtered or ALD film isn't made so, and its structure may differ.", "known_errors": "A random sample of defects was repeated, across some tens of amorphous oxides of In or Sn with various other cations. At the same structures, 55 r²SCAN barriers differed in VASP by 0.04 eV (root mean square; 5% of their mean). Against the RPA at the same structures, 227 barriers differed by 14% of their mean in r²SCAN, 8% in HSE06, 7% in DD-PBE0 and 18% in HISS (root mean squares). On average r²SCAN's were 7% lower, and HISS's 7% higher. The following tests are of the same methods in amorphous In–Ga–Zn oxides, and not in this film. At 34 sites r²SCAN's search was repeated with twice the effort and another seed. Of their 50 lowest barriers, 37 stayed within 0.05 eV. The rest moved by a median of 24%, and three several-fold, mostly as the defect began in another form. At the full cutoff and with opposite finite differences, 12 hops' r²SCAN prefactors moved by 0.08 of a decade (root mean square; 20%), but the harmonic approximation itself wasn't tested. Converged again in cells eight times as large, in r²SCAN at the lower cutoff, 61 barriers moved by 0.10 eV (root mean square; 12% of their mean), and most where the defect rearranges the film widely. Nine more had saddles whose filled level lay over r²SCAN's conduction edge or within 0.3 eV of it, and at least four of those ionised. Even with their electrons kept at the defect, the nine fell by 25% on average (17% in HSE06 at those structures), and two by over 75%.", "lab_check": "Nothing that this method gives for defects in this film has been checked against measurements. Against six measured amorphous oxides with Sn or Mg, HSE06's gaps were on average 31% too narrow, and HISS's and DD-PBE0's 12 and 15% off (root mean squares). What follows is of the same method in oxides of In, Ga and Zn alone. We found no measured barrier or rate that is known to be this defect's, so these values are unchecked. Models of films' anneals and transistors' drift that were built on like calculations have missed their tests against measurements.", "cell": {"atoms": "In50 W10 O105", "side_Å": 13.16, "film's_density_g/cm³": 6.73}, "site": "cell 4, site 128 (In4), an O that was chosen at random, apart from its cell's others, but its defect then led to a lower form of the cell, in which it needn't be a typical one", "charges": [{"charge": "+1", "start": {"vacant_O_site_in_the_perfect_film": {"its_metals_(and_how_many_O_each_has)": "In at 2.03 Å (5 O), In at 2.18 Å (6 O), In at 2.27 Å (6 O), In at 2.41 Å (6 O)", "Bader_charge_e": -1.29, "electron's_potential_energy_over_the_mean_at_O_eV": -0.08}, "hydrogen_is": "H on metal", "hydrogen": [{"nearest_O_Å": 2.62, "its_metals": "In at 1.78 Å (4 O), In at 2.06 Å (5 O), In at 2.44 Å (5 O)", "Bader_charge_e": -0.45}]}, "search": "36 relaxations at neighbouring places, 28 NEBs and 34 saddles", "hops": [{"hop": "from H on metal to a hydroxyl", "saddles_on_the_way": 1, "H_moves_Å": [3.45], "film's_change": {"furthest_move": "O by 0.38 Å", "bonds_broken": "2 In–O"}, "saddle": {"its_unstable_mode_moves_most": "H", "hydrogen": [{"nearest_O_Å": 1.463, "its_metals": "In at 1.88 Å (4 O), In at 2.04 Å (5 O)", "Bader_charge_e": -0.08}], "atoms_within_3.5_Å_of_the_moving_H_xyz": "H 0.00 0.00 0.00; O 0.39 -0.85 -1.13; In -1.13 0.88 1.23; In 1.97 -0.38 0.35; O -2.23 0.75 -0.88; In -0.82 0.29 -2.37; O 2.49 1.26 -0.88; O -1.93 -0.95 2.04; O 1.28 -2.18 1.60; In 1.07 2.75 -1.01", "imaginary_wavenumber_cm⁻¹": 1069}, "end": {"hydrogen_is": "a hydroxyl", "hydrogen": [{"nearest_O_Å": 0.969, "next_O_Å": 2.38, "between_those_O_Å": 2.8, "nearest_O's_metals": "In at 2.14 Å (5 O), In at 2.31 Å (6 O), In at 2.34 Å (5 O)", "Bader_charge_e": 0.61}], "trapped_electrons": {"of_the_highest_filled_level": "In with 4 O has 26% (and gains 0.77 e), In with 5 O has 11% (and gains 0.31 e)", "closest_of_those_metals": "In–In at 2.99 Å, against 3.44 in the perfect film"}}, "end_over_the_start_eV": {"r²SCAN": -1.12, "HSE06": -1.17, "DD-PBE0": -1.16, "HISS": -1.0, "HSE06, relaxed": -1.18}, "barrier_eV": {"r²SCAN": 0.9, "HSE06": 0.98, "DD-PBE0": 1.0, "HISS": 1.2, "HSE06, relaxed": 0.96}, "barrier's_range_across_methods": {"eV": 0.3, "percent_of_their_mean": 29}, "zero-point_change_eV": -0.09, "rates": {"100 °C": {"prefactor_THz": 260.0, "log10_of_the_rate_per_second": {"r²SCAN": 2.2, "HSE06": 1.2, "DD-PBE0": 1.0, "HISS": -1.8, "HSE06, relaxed": 1.4}, "range_in_decades": 4.0, "H's_rate_over_D's": 2.8}, "250 °C": {"prefactor_THz": 100.0, "log10_of_the_rate_per_second": {"r²SCAN": 5.3, "HSE06": 4.6, "DD-PBE0": 4.4, "HISS": 2.4, "HSE06, relaxed": 4.7}, "range_in_decades": 2.9, "H's_rate_over_D's": 1.9}, "400 °C": {"prefactor_THz": 71.0, "log10_of_the_rate_per_second": {"r²SCAN": 7.1, "HSE06": 6.5, "DD-PBE0": 6.4, "HISS": 4.9, "HSE06, relaxed": 6.6}, "range_in_decades": 2.2, "H's_rate_over_D's": 1.7}}}, {"hop": "from H on metal to a hydroxyl", "saddles_on_the_way": 1, "H_moves_Å": [2.67], "film's_change": {"furthest_move": "O by 0.37 Å", "bonds_broken": "2 In–O", "bonds_made": "1 In–O"}, "saddle": {"its_unstable_mode_moves_most": "H", "hydrogen": [{"nearest_O_Å": 1.497, "its_metals": "In at 1.89 Å (4 O), In at 2.19 Å (5 O)", "Bader_charge_e": -0.04}], "atoms_within_3.5_Å_of_the_moving_H_xyz": "H 0.00 0.00 0.00; O 0.83 1.24 0.06; In -1.43 -1.21 0.22; In 0.75 0.59 -1.97; O -0.72 0.04 2.30; In 1.44 0.44 1.95; O -1.40 1.42 -2.10; O 2.17 -0.86 -1.72; In 1.49 -2.48 -0.53; O -2.99 0.23 0.42; O 2.39 -1.43 1.18; O -2.55 -1.38 -1.71", "imaginary_wavenumber_cm⁻¹": 1011}, "end": {"hydrogen_is": "a hydroxyl", "hydrogen": [{"nearest_O_Å": 0.973, "next_O_Å": 2.22, "between_those_O_Å": 2.9, "nearest_O's_metals": "In at 2.23 Å (5 O), In at 2.25 Å (6 O), In at 2.32 Å (6 O)", "Bader_charge_e": 0.58}], "trapped_electrons": {"of_the_highest_filled_level": "In with 4 O has 27% (and gains 0.81 e), In with 5 O has 9% (and gains 0.26 e)", "closest_of_those_metals": "In–In at 2.98 Å, against 3.44 in the perfect film"}}, "end_over_the_start_eV": {"r²SCAN": -0.6, "HSE06": -0.67, "DD-PBE0": -0.66, "HISS": -0.5, "HSE06, relaxed": -0.67}, "barrier_eV": {"r²SCAN": 0.91, "HSE06": 0.95, "DD-PBE0": 0.97, "HISS": 1.15, "HSE06, relaxed": 0.93}, "barrier's_range_across_methods": {"eV": 0.23, "percent_of_their_mean": 24}, "zero-point_change_eV": -0.07, "rates": {"100 °C": {"prefactor_THz": 190.0, "log10_of_the_rate_per_second": {"r²SCAN": 1.9, "HSE06": 1.4, "DD-PBE0": 1.2, "HISS": -1.2, "HSE06, relaxed": 1.7}, "range_in_decades": 3.1, "H's_rate_over_D's": 2.6}, "250 °C": {"prefactor_THz": 89.0, "log10_of_the_rate_per_second": {"r²SCAN": 5.2, "HSE06": 4.8, "DD-PBE0": 4.6, "HISS": 2.9, "HSE06, relaxed": 5.0}, "range_in_decades": 2.2, "H's_rate_over_D's": 1.9}, "400 °C": {"prefactor_THz": 65.0, "log10_of_the_rate_per_second": {"r²SCAN": 7.0, "HSE06": 6.7, "DD-PBE0": 6.5, "HISS": 5.2, "HSE06, relaxed": 6.9}, "range_in_decades": 1.7, "H's_rate_over_D's": 1.7}}}, {"hop": "the O about the H rearrange", "saddles_on_the_way": 5, "at_the_highest": "a rearrangement on the way", "H_moves_Å": [0.89], "film's_change": {"furthest_move": "O by 2.81 Å", "move_over_0.5_Å": "28 O, 13 In and 1 W", "bonds_broken": "21 In–O and 1 W–O", "bonds_made": "16 In–O and 3 W–O"}, "saddle": {"its_unstable_mode_moves_most": "O", "hydrogen": [{"nearest_O_Å": 2.509, "its_metals": "In at 1.90 Å (5 O), In at 1.96 Å (5 O), In at 2.32 Å (5 O)", "Bader_charge_e": -0.5}], "moving_O's_metals": "In at 2.26 Å (5 O), In at 2.28 Å (6 O), In at 2.29 Å (6 O), W at 2.44 Å (6 O)", "atoms_within_3.5_Å_of_the_moving_O_xyz": "O 0.00 0.00 0.00; In -1.77 0.21 -1.39; In -0.54 -2.11 0.67; In 0.88 2.07 0.41; W -1.14 0.62 2.07; O -1.21 2.12 0.93; O -1.34 -1.81 -1.32; H -0.30 0.62 -2.52; In 0.95 -1.29 -2.11; O -2.37 -0.48 1.11; O 0.68 0.99 2.38; O 1.30 -1.90 1.92; O 1.15 -2.74 -0.50; O 2.83 1.34 0.62; In 2.57 -0.15 2.20; O 2.21 0.55 -2.59", "imaginary_wavenumber_cm⁻¹": 127}, "end": {"hydrogen_is": "H on metal", "hydrogen": [{"nearest_O_Å": 2.693, "its_metals": "In at 1.83 Å (4 O), In at 2.00 Å (5 O)", "Bader_charge_e": -0.47}]}, "end_over_the_start_eV": {"r²SCAN": 1.53, "HSE06": 1.32, "DD-PBE0": 1.32, "HISS": 1.12}, "barrier_eV": {"r²SCAN": 1.88, "HSE06": 1.77, "DD-PBE0": 1.75, "HISS": 1.65, "HSE06, relaxed": 1.76}, "barrier's_range_across_methods": {"eV": 0.23, "percent_of_their_mean": 13}, "zero-point_change_eV": 0.02, "other_saddles_that_slow_it": [{"over_r²SCAN's_highest_eV": {"r²SCAN": -0.07, "HSE06": -0.15, "DD-PBE0": -0.15, "HISS": -0.23}, "imaginary_wavenumber_cm⁻¹": 48, "zero-point_change_eV": 0.03, "prefactor_THz": {"100 °C": 8.4, "250 °C": 10.0, "400 °C": 11.0}}], "rates": {"100 °C": {"prefactor_THz": 19.0, "log10_of_the_rate_per_second": {"r²SCAN": -12.2, "HSE06": -10.6, "DD-PBE0": -10.4, "HISS": -9.1, "HSE06, relaxed": -10.6}, "range_in_decades": 3.2, "H's_rate_over_D's": 1.0}, "250 °C": {"prefactor_THz": 22.0, "log10_of_the_rate_per_second": {"r²SCAN": -4.9, "HSE06": -3.7, "DD-PBE0": -3.6, "HISS": -2.6, "HSE06, relaxed": -3.7}, "range_in_decades": 2.3, "H's_rate_over_D's": 1.0}, "400 °C": {"prefactor_THz": 24.0, "log10_of_the_rate_per_second": {"r²SCAN": -0.9, "HSE06": 0.1, "DD-PBE0": 0.2, "HISS": 1.0, "HSE06, relaxed": 0.1}, "range_in_decades": 1.9, "H's_rate_over_D's": 1.0}}, "notes": ["At the end, relaxing in HSE06 led to another structure, with a move of 0.7 Å, so that has no value.", "Its rates, and H's over D's (in r²SCAN), count the other saddle given too, while the barrier and the prefactor beside them are those of r²SCAN's highest alone. A height over it is from single points at both saddles, as the search left them, with spin tested only at a narrow gap. Relaxed HSE06 takes HSE06's."]}, {"hop": "H moves among the metals", "saddles_on_the_way": 2, "H_moves_Å": [3.94], "film's_change": {"furthest_move": "O by 0.64 Å", "move_over_0.5_Å": "1 O", "bonds_broken": "1 In–O", "bonds_made": "1 In–O"}, "saddle": {"its_unstable_mode_moves_most": "H", "hydrogen": [{"nearest_O_Å": 2.276, "its_metals": "In at 1.71 Å (3 O)", "Bader_charge_e": -0.21}], "atoms_within_3.5_Å_of_the_moving_H_xyz": "H 0.00 0.00 0.00; In 0.29 -0.35 -1.65; O 1.89 1.24 0.24; O 1.45 -1.14 1.42; O -2.18 -0.93 0.69; O 0.12 0.93 2.32; O -0.75 1.58 -1.79; O 0.19 -2.33 -0.94; W 1.94 0.52 1.90; In -2.56 0.44 -1.13; O -2.28 1.85 0.46; In -1.98 0.66 2.24; In -1.28 -2.77 1.18; In -0.57 3.25 -0.58; In 1.77 -2.96 0.23", "imaginary_wavenumber_cm⁻¹": 118}, "end": {"hydrogen_is": "H on metal", "hydrogen": [{"nearest_O_Å": 2.141, "its_metals": "In at 1.80 Å (4 O), In at 1.84 Å (6 O)", "Bader_charge_e": -0.4}]}, "end_over_the_start_eV": {"r²SCAN": 2.01, "HSE06": 1.99, "DD-PBE0": 2.0, "HISS": 2.07}, "barrier_eV": {"r²SCAN": 2.91, "HSE06": 2.86, "DD-PBE0": 2.87, "HISS": 2.96, "HSE06, relaxed": 2.8}, "barrier's_range_across_methods": {"eV": 0.16, "percent_of_their_mean": 6}, "zero-point_change_eV": 0.01, "rates": {"100 °C": {"prefactor_THz": 13.0, "log10_of_the_rate_per_second": {"r²SCAN": -26.2, "HSE06": -25.5, "DD-PBE0": -25.7, "HISS": -26.9, "HSE06, relaxed": -24.7}, "range_in_decades": 2.2, "H's_rate_over_D's": 1.0}, "250 °C": {"prefactor_THz": 15.0, "log10_of_the_rate_per_second": {"r²SCAN": -14.8, "HSE06": -14.4, "DD-PBE0": -14.5, "HISS": -15.3, "HSE06, relaxed": -13.8}, "range_in_decades": 1.6, "H's_rate_over_D's": 1.0}, "400 °C": {"prefactor_THz": 16.0, "log10_of_the_rate_per_second": {"r²SCAN": -8.6, "HSE06": -8.2, "DD-PBE0": -8.3, "HISS": -9.0, "HSE06, relaxed": -7.8}, "range_in_decades": 1.2, "H's_rate_over_D's": 1.0}}, "notes": ["At the end, relaxing in HSE06 led to another structure, with a move of 0.5 Å, so that has no value."]}]}], "note_on_the_runs": "A run of rough relaxations has up to four, with the time of all and the steps of the longest.", "run_times": ["rough r²SCAN relaxations of a search, in our DFT code, 9 runs (165 atoms): 640 to 3,144 s each on 4 vCPUs (AMD EPYC, AMD EPYC 9755, Intel Xeon).", "rough r²SCAN bands, with their saddles and descents, in our DFT code, 28 runs (165 atoms): 334 to 5,185 s each on 4 vCPUs (AMD EPYC, AMD EPYC 9755, Intel Xeon).", "r²SCAN saddle search and single point, in our DFT code, 4 runs (165 atoms): 280 to 799 s each on 8 vCPUs (AMD EPYC, AMD EPYC 9755).", "single points in HSE06, DD-PBE0, HISS, with the search for lower states, in our DFT code, 8 runs (165 atoms): 44 to 85 s each on one H100.", "HSE06 saddle search and single point, in our DFT code, 4 runs (165 atoms): 47 to 82 s each on one H100.", "r²SCAN relaxation and single point, in our DFT code, 4 runs (165 atoms): 354 to 469 s each on 8 vCPUs (AMD EPYC, AMD EPYC 9755, Intel Xeon).", "HSE06 relaxation and single point, in our DFT code, 4 runs (165 atoms): 25 to 29 s each on one H100.", "the whole cell's rough r²SCAN force constants, by finite differences, in our DFT code, 8 runs (165 atoms): 178 to 287 s each on one H100.", "single points in r²SCAN, HSE06, DD-PBE0, HISS, with the search for lower states, in our DFT code, 4 runs (165 atoms): 51 to 52 s each on one H100."]}